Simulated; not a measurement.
{"series": "Pairs of La on a site of Ca with a defect on a site of Ca in fluorite-type CaF2, at the charge -1", "what_changes": "the partner", "about": "These values are gathered from the members' own records, and the series may have further members that aren't given here. A pair of members is compared in the methods that have both. The methods disagree on it if two put it in opposite orders, each by more than any stated margin, and it's otherwise too close to tell if one is within that margin. Signs are counted likewise. A percentage is null where the mean size is within the margin. Agreement between methods doesn't show that they're right.", "quantities": [{"quantity": "the relaxation volume with the Fermi level tied to the valence band's edge, in Å³", "methods_and_checks": ["Plane-wave PAW DFT, from supercells' stresses, with each method on its own lattice. Against measurements, and as a share of their mean size, HSE06 missed the volumes of 12 dopants in Si, Ge, GaAs and diamond by 20% on average, the pressure shifts of 16 levels in Si, Ge, GaAs and InP by 19%, and the traceless dipoles of 6 defects in Si and diamond by 26%, with every clear sign right. Most of those levels' shifts are largely the band's own. No other host was checked, and so no oxide or nitride."], "members": [{"member": "Na on a site of Ca", "HSE06": 16.4, "DD-r²SCAN": 15.4, "r²SCAN": 15.8}, {"member": "a vacancy of Ca", "HSE06": 21.4, "DD-r²SCAN": 21.1, "r²SCAN": 20.2, "HSEsol": 20.5}], "agreement": {"margin": 0.7, "all methods": {"on_each_member's_sign": {"agree": 2, "disagree": 0}, "on_each_pair's_order": {"agree": 1, "disagree": 0}}, "DD-r²SCAN against HSE06": {"on_each_member's_sign": {"agree": 2, "disagree": 0}, "on_each_pair's_order": {"agree": 1, "disagree": 0}, "mean_difference": -0.65, "mean_absolute_difference_as_percent_of_the_mean_size": 3.4, "mean_absolute_difference_in_changes_between_members_as_percent_of_their_mean_size": 14.0}, "r²SCAN against HSE06": {"on_each_member's_sign": {"agree": 2, "disagree": 0}, "on_each_pair's_order": {"agree": 1, "disagree": 0}, "mean_difference": -0.9, "mean_absolute_difference_as_percent_of_the_mean_size": 4.8, "mean_absolute_difference_in_changes_between_members_as_percent_of_their_mean_size": 12.0}}}]}